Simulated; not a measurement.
{"series": "Reactions with Al(N(CH3)2)3 in the gas: exchange of ligands, by its Al–N(CH3)2, at a precursor's H", "what_changes": "the precursor, which may be a fragment of one or the product of its earlier exchanges, and may never have been made", "about": "These values are gathered from the members' own records, and the series may have further members that aren't given here. A pair of members is compared in the methods that have both. The methods disagree on it if two put it in opposite orders, each by more than any stated margin, and it's otherwise too close to tell if one is within that margin. Signs are counted likewise. A percentage is null where the mean size is within the margin. Agreement between methods doesn't show that they're right.", "quantities": [{"quantity": "the reaction's enthalpy at 298 K, in kJ/mol", "methods_and_checks": ["Single points in def2-TZVPD in PySCF, on ωB97X-D3(BJ) structures (or in a few cases ωB97X-V's) that the learned potential OrbMol-v2 proposed, with harmonic thermal terms. Each is one reaction of free molecules in the gas, which was listed by rule, and the pair may react faster in another way. Against measurements on small molecules, ωB97M-V missed three of our five marks. Its reaction enthalpies are off by 7 kJ/mol on average (8%) in 27 cases with no transition metal, which passed, and by 20 (24%) in 14 with one, which missed. Its 16 rates of abstraction are off threefold on average, which passed. Its 12 other rates are off twentyfold, and their changes between like cases by 106%, which missed. The worst are its only two of transition metals: Ti(NMe2)4 with NH3 is ten million times too slow, for no known reason, and Fe(CO)4 with H2, which changes spin, 20,000 times too fast. Its 20 activation energies are off by 7 kJ/mol (42%), which missed. In that order CCSD(T), which lacks that Ti case, is off by 6%, 16%, elevenfold, eightfold and 21%. Four more cases have no calculated rate. Nearly all the rates are of silanes and germanes, and none is of Mo, W, Ru, Rh or Ir, nor of an exchange between centres, a silylation, an addition to an oxo or a transfer of O."], "members": [{"member": "AlH(CH3)2 + Al(N(CH3)2)3 → Al(N(CH3)2)(CH3)2 + AlH(N(CH3)2)2", "note": "Its own record has doubts.", "ωB97M-V": -20.0, "PW6B95-D3(BJ)": -19.6, "PBE0-D3(BJ)": -21.0, "r²SCAN-D4": -21.5}, {"member": "GeH4 + Al(N(CH3)2)3 → GeH3N(CH3)2 + AlH(N(CH3)2)2", "ωB97M-V": 78.0, "PW6B95-D3(BJ)": 80.0, "PBE0-D3(BJ)": 76.6, "r²SCAN-D4": 80.9}, {"member": "MoH2Cp2 + Al(N(CH3)2)3 → MoH(N(CH3)2)Cp2 + AlH(N(CH3)2)2 (Cp is cyclopentadienyl, C5H5)", "ωB97M-V": 120.2, "PW6B95-D3(BJ)": 115.4, "PBE0-D3(BJ)": 118.2, "r²SCAN-D4": 113.7}, {"member": "SiH2Cl2 + Al(N(CH3)2)3 → SiHCl2N(CH3)2 + AlH(N(CH3)2)2", "note": "Its own record has doubts.", "ωB97M-V": -2.0, "PW6B95-D3(BJ)": 0.5, "PBE0-D3(BJ)": -2.4, "r²SCAN-D4": 1.2}, {"member": "SiH2I2 + Al(N(CH3)2)3 → SiHI2N(CH3)2 + AlH(N(CH3)2)2", "note": "Its own record has doubts.", "ωB97M-V": 2.4, "PW6B95-D3(BJ)": 4.7, "PBE0-D3(BJ)": 1.7, "r²SCAN-D4": 6.0}, {"member": "SiH3N(CH3)2 + Al(N(CH3)2)3 → SiH2(N(CH3)2)2 + AlH(N(CH3)2)2", "note": "Its own record has doubts.", "ωB97M-V": 5.4, "PW6B95-D3(BJ)": 7.1, "PBE0-D3(BJ)": 4.6, "r²SCAN-D4": 8.4}, {"member": "SiHCl3 + Al(N(CH3)2)3 → SiCl3N(CH3)2 + AlH(N(CH3)2)2", "note": "Its own record has doubts.", "ωB97M-V": -1.4, "PW6B95-D3(BJ)": 1.8, "PBE0-D3(BJ)": -1.1, "r²SCAN-D4": 3.0}, {"member": "WH2Cp2 + Al(N(CH3)2)3 → WH(N(CH3)2)Cp2 + AlH(N(CH3)2)2 (Cp is cyclopentadienyl, C5H5)", "ωB97M-V": 106.1, "PW6B95-D3(BJ)": 103.2, "PBE0-D3(BJ)": 105.5, "r²SCAN-D4": 103.4}], "agreement": {"margin": 4.0, "all methods": {"on_each_member's_sign": {"agree": 5, "disagree": 0, "too_close_to_tell": 3}, "on_each_pair's_order": {"agree": 25, "disagree": 0, "too_close_to_tell": 3}}, "PW6B95-D3(BJ) against ωB97M-V": {"on_each_member's_sign": {"agree": 5, "disagree": 0, "too_close_to_tell": 3}, "on_each_pair's_order": {"agree": 25, "disagree": 0, "too_close_to_tell": 3}, "mean_difference": 0.55, "mean_absolute_difference_as_percent_of_the_mean_size": 5.9, "mean_absolute_difference_in_changes_between_members_as_percent_of_their_mean_size": 5.0}, "PBE0-D3(BJ) against ωB97M-V": {"on_each_member's_sign": {"agree": 5, "disagree": 0, "too_close_to_tell": 3}, "on_each_pair's_order": {"agree": 25, "disagree": 0, "too_close_to_tell": 3}, "mean_difference": -0.825, "mean_absolute_difference_as_percent_of_the_mean_size": 2.1, "mean_absolute_difference_in_changes_between_members_as_percent_of_their_mean_size": 1.3}, "r²SCAN-D4 against ωB97M-V": {"on_each_member's_sign": {"agree": 5, "disagree": 0, "too_close_to_tell": 3}, "on_each_pair's_order": {"agree": 25, "disagree": 0, "too_close_to_tell": 3}, "mean_difference": 0.8, "mean_absolute_difference_as_percent_of_the_mean_size": 8.3, "mean_absolute_difference_in_changes_between_members_as_percent_of_their_mean_size": 6.9}}}, {"quantity": "the enthalpy of the fastest path's highest saddle over the free reactants at 298 K, in kJ/mol", "methods_and_checks": ["Single points in def2-TZVPD in PySCF, on ωB97X-D3(BJ) structures (or in a few cases ωB97X-V's) that the learned potential OrbMol-v2 proposed, with harmonic thermal terms. Each is one reaction of free molecules in the gas, which was listed by rule, and the pair may react faster in another way. Against measurements on small molecules, ωB97M-V missed three of our five marks. Its reaction enthalpies are off by 7 kJ/mol on average (8%) in 27 cases with no transition metal, which passed, and by 20 (24%) in 14 with one, which missed. Its 16 rates of abstraction are off threefold on average, which passed. Its 12 other rates are off twentyfold, and their changes between like cases by 106%, which missed. The worst are its only two of transition metals: Ti(NMe2)4 with NH3 is ten million times too slow, for no known reason, and Fe(CO)4 with H2, which changes spin, 20,000 times too fast. Its 20 activation energies are off by 7 kJ/mol (42%), which missed. In that order CCSD(T), which lacks that Ti case, is off by 6%, 16%, elevenfold, eightfold and 21%. Four more cases have no calculated rate. Nearly all the rates are of silanes and germanes, and none is of Mo, W, Ru, Rh or Ir, nor of an exchange between centres, a silylation, an addition to an oxo or a transfer of O."], "members": [{"member": "GeH4 + Al(N(CH3)2)3 → GeH3N(CH3)2 + AlH(N(CH3)2)2", "ωB97M-V": 51.3, "PW6B95-D3(BJ)": 46.1, "PBE0-D3(BJ)": 40.5, "r²SCAN-D4": 43.9}, {"member": "MoH2Cp2 + Al(N(CH3)2)3 → MoH(N(CH3)2)Cp2 + AlH(N(CH3)2)2 (Cp is cyclopentadienyl, C5H5)", "ωB97M-V": 100.2, "PW6B95-D3(BJ)": 82.5, "PBE0-D3(BJ)": 94.8, "r²SCAN-D4": 91.2}, {"member": "SiH2Cl2 + Al(N(CH3)2)3 → SiHCl2N(CH3)2 + AlH(N(CH3)2)2", "note": "Its own record has doubts.", "ωB97M-V": -12.3, "PW6B95-D3(BJ)": -15.4, "PBE0-D3(BJ)": -17.1, "r²SCAN-D4": -12.3}, {"member": "SiH2I2 + Al(N(CH3)2)3 → SiHI2N(CH3)2 + AlH(N(CH3)2)2", "note": "Its own record has doubts.", "ωB97M-V": -8.3, "PW6B95-D3(BJ)": -13.3, "PBE0-D3(BJ)": -15.8, "r²SCAN-D4": -8.2}, {"member": "SiH3N(CH3)2 + Al(N(CH3)2)3 → SiH2(N(CH3)2)2 + AlH(N(CH3)2)2", "note": "Its own record has doubts.", "ωB97M-V": -7.5, "PW6B95-D3(BJ)": -14.4, "PBE0-D3(BJ)": -13.2, "r²SCAN-D4": -6.6}, {"member": "SiHCl3 + Al(N(CH3)2)3 → SiCl3N(CH3)2 + AlH(N(CH3)2)2", "note": "Its own record has doubts.", "ωB97M-V": 9.1, "PW6B95-D3(BJ)": 6.6, "PBE0-D3(BJ)": 5.6, "r²SCAN-D4": 10.9}, {"member": "WH2Cp2 + Al(N(CH3)2)3 → WH(N(CH3)2)Cp2 + AlH(N(CH3)2)2 (Cp is cyclopentadienyl, C5H5)", "ωB97M-V": 106.8, "PW6B95-D3(BJ)": 89.9, "PBE0-D3(BJ)": 100.9, "r²SCAN-D4": 98.8}], "agreement": {"margin": 4.0, "all methods": {"on_each_member's_sign": {"agree": 7, "disagree": 0}, "on_each_pair's_order": {"agree": 18, "disagree": 0, "too_close_to_tell": 3}}, "PW6B95-D3(BJ) against ωB97M-V": {"on_each_member's_sign": {"agree": 7, "disagree": 0}, "on_each_pair's_order": {"agree": 18, "disagree": 0, "too_close_to_tell": 3}, "mean_difference": -8.19, "mean_absolute_difference_as_percent_of_the_mean_size": 19.4, "mean_absolute_difference_in_changes_between_members_as_percent_of_their_mean_size": 11.9}, "PBE0-D3(BJ) against ωB97M-V": {"on_each_member's_sign": {"agree": 7, "disagree": 0}, "on_each_pair's_order": {"agree": 18, "disagree": 0, "too_close_to_tell": 3}, "mean_difference": -6.23, "mean_absolute_difference_as_percent_of_the_mean_size": 14.8, "mean_absolute_difference_in_changes_between_members_as_percent_of_their_mean_size": 4.4}, "r²SCAN-D4 against ωB97M-V": {"on_each_member's_sign": {"agree": 7, "disagree": 0}, "on_each_pair's_order": {"agree": 19, "disagree": 0, "too_close_to_tell": 2}, "mean_difference": -3.09, "mean_absolute_difference_as_percent_of_the_mean_size": 9.2, "mean_absolute_difference_in_changes_between_members_as_percent_of_their_mean_size": 9.1}}}]}